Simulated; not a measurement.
{"reaction": "TaH3Cp2 + SiF2 → TaH2(SiHF2)Cp2", "what": "Insertion in the gas: SiF2 inserts into the Ta–H bond.", "abbreviations": {"Cp": "cyclopentadienyl, C5H5"}, "about": "One reaction of two uncharged molecules in the gas. The first is a precursor for atomic layer or chemical vapour deposition, a fragment of one or the product of its earlier exchanges, and the other a co-reactant, etchant, by-product or radical that it may meet. Such reactions run where doses overlap, and are only analogues of those on a surface. The reaction was listed by rule, so the same pair may react faster in another way, and its molecules may never have been made. Each is taken as a monomer, though some, such as BH3 and many of Al's, dimerise. Formulas show which atoms are joined, and no multiple bonds.", "method": {"program": "PySCF 2.15.1, in Gaussian basis sets with density fitting. Elements beyond Kr have scalar-relativistic core potentials, and lighter ones no relativity.", "search": "The learned potential OrbMol-v2 searched each molecule's shapes, conformers and spins. It sought the path from random guesses with the bonds half made, and by drawing the free molecules together, and followed each saddle down on both sides. Isomers of one complex are taken to interconvert freely.", "structures": "The lowest few forms of each molecule and the lowest path's saddles were relaxed in ωB97X-D3(BJ), in def2-TZVP with def2-SVP on C and H. So were that path's intermediates, and the reactants' complex and the deepest one where the potential binds them by over 34 kJ/mol, in one whole spin. That functional also gave the harmonic vibrations (by finite differences), the dipoles, the Mayer bond orders and the Hirshfeld charges, whose free atoms are spherical, spin-restricted Hartree–Fock ones.", "energies": "Single points on those structures in def2-TZVPD, with no counterpoise correction. ωB97M-V is the main method, and each molecule has the spin that is lowest in it. Open shells are unrestricted, and so is a singlet saddle, pair's complex or molecule with a partly filled d shell, where ωB97X-D3(BJ) finds that lower. Those states were tested for stability only in that functional, from which the others start. The d⁰ molecules of Cr, Ru and Os were tested too, unless a doubt says otherwise, but are taken as open shells only where all four functionals prefer that by 8 kJ/mol or more, since exact exchange favours it. Other singlet molecules are restricted and untested. r²SCAN has no exact exchange, and usually puts barriers too low. Spin–orbit coupling is left out, but for the levels of free O, OH and halogen atoms, which are from separate first-order PBE0 runs in our DFT code.", "thermal_terms": "Ideal gases at 1 bar, of rigid rotors with unscaled harmonic vibrations, each in one conformer. The entropy of modes under about 100 cm⁻¹ is damped by Grimme's formula. All the methods share these terms.", "rates": "Transition-state theory from the free reactants over each saddle, with Eckart's tunnelling. That is in series with their meeting, as hard spheres 5 Å across, and with the products' parting, by detailed balance with such a meeting (or for a single product, with its falling apart at kT/h). They're forward rates, in the limit of high pressure, with any complex in a steady state. An error of 10 kJ/mol changes one eightfold at 300 °C. The shared entropies' error can be tenfold too, and isn't in the spread."}, "known_errors": ["Against measurements on small molecules, ωB97M-V missed three of our five marks. Its reaction enthalpies are off by 7 kJ/mol on average (8%) in 27 cases with no transition metal, which passed, and by 20 (24%) in 14 with one, which missed. Its 16 rates of abstraction are off threefold on average, which passed. Its 12 other rates are off twentyfold, and their changes between like cases by 106%, which missed. The worst are its only two of transition metals: Ti(NMe2)4 with NH3 is ten million times too slow, for no known reason, and Fe(CO)4 with H2, which changes spin, 20,000 times too fast. Its 20 activation energies are off by 7 kJ/mol (42%), which missed. In that order CCSD(T), which lacks that Ti case, is off by 6%, 16%, elevenfold, eightfold and 21%. Four more cases have no calculated rate. Nearly all the rates are of silanes and germanes, and none is of Mo, W, Ru, Rh or Ir, nor of an exchange between centres, a silylation, an addition to an oxo or a transfer of O.", "In 47 random cases with a rate, most of them small, a separate search from other random starts gave one over ten times higher in 1 (2%), by 300,000 times, and over ten times lower in 2.", "DFT refines only the potential's lowest saddle for a stage, unless that fails. "], "molecules": {"TaH3Cp2": {"spin": "singlet", "reacting_bonds": ["Ta–H 1.77 Å, order 0.92"], "charges_e": ["Ta +0.25"], "dipole_D": 2.84, "symmetry_number": 2}, "SiF2": {"spin": "singlet", "dipole_D": 1.09, "symmetry_number": 2}, "TaH2(SiHF2)Cp2": {"spin": "singlet", "reacting_bonds": ["Ta–Si 2.51 Å, order 0.95", "Si–H 1.49 Å, order 0.92"], "charges_e": ["Ta +0.23", "Si +0.28"], "dipole_D": 5.5, "symmetry_number": 1}}, "the_parted_bond_in_the_product": "Ta–H 3.46 Å, order 0.00", "reaction_enthalpy_at_298_K_kJ_mol": {"ωB97M-V": -189.7, "PW6B95-D3(BJ)": -208.3, "PBE0-D3(BJ)": -216.7, "r²SCAN-D4": -215.6, "range": "27.0 kJ/mol, 13% of their mean size", "signs": "agree"}, "of_which_zero_point_kJ_mol": 11.2, "reaction_entropy_at_298_K_J_mol_K": -177.1, "ωB97M-V_reaction_free_energy_at_1_bar_kJ_mol": {"100 °C": -123.4, "200 °C": -105.5, "300 °C": -87.7, "400 °C": -70.2}, "paths": [{"whole_spin": "singlet", "tries": 208, "path": "The lowest found. A lower one may exist.", "stages": [{"imaginary_mode_cm-1": "163i", "enthalpy_over_the_free_reactants_at_298_K_kJ_mol": {"ωB97M-V": -10.1, "PW6B95-D3(BJ)": -33.5, "PBE0-D3(BJ)": -33.8, "r²SCAN-D4": -35.8, "range": "25.7 kJ/mol, 91% of their mean size", "signs": "agree"}, "of_which_zero_point_kJ_mol": 6.8, "entropy_at_298_K_J_mol_K": -173.3, "parting": ["Ta–H 1.82 Å, order 0.52"], "forming": ["Ta–Si 2.86 Å, order 0.78", "Si–H 1.78 Å, order 0.39"], "charge_on_the_first_reactants_atoms_e": 0.28, "structure_Å": "Ta 0.00 0.00 0.00; C 0.28 1.86 1.55; H 0.71 2.81 1.24; C -1.10 1.53 1.51; H -1.91 2.18 1.17; C -1.25 0.21 2.02; H -2.19 -0.33 2.12; C 0.05 -0.27 2.36; H 0.28 -1.24 2.79; C 0.99 0.75 2.07; H 2.06 0.70 2.24; C 0.38 -2.42 -0.07; H 1.21 -2.85 0.48; C 0.42 -1.94 -1.41; H 1.31 -1.90 -2.04; C -0.86 -1.47 -1.75; H -1.14 -0.99 -2.69; C -1.71 -1.65 -0.62; H -2.76 -1.38 -0.56; C -0.96 -2.30 0.39; H -1.32 -2.58 1.38; H 0.74 1.56 -0.57; H 1.75 -0.08 -0.13; H -1.13 0.99 -0.90; F 2.61 1.85 -2.11; Si 1.09 1.30 -2.30; F 0.35 2.70 -2.70"}], "lowest_complexes_found": [{"what": "the reactants' complex", "enthalpy_over_the_free_reactants_at_298_K_kJ_mol": {"ωB97M-V": -50.9, "PW6B95-D3(BJ)": -66.4, "PBE0-D3(BJ)": -68.4, "r²SCAN-D4": -69.2, "range": "18.3 kJ/mol, 29% of their mean size", "signs": "agree"}, "entropy_at_298_K_J_mol_K": -160.4, "parting": ["Ta–H 1.82 Å, order 0.58"], "forming": ["Ta–Si 3.45 Å, order 0.24", "Si–H 1.79 Å, order 0.34"], "charge_on_the_first_reactants_atoms_e": 0.26}]}], "rates": {"°C": [100, 200, 300, 400], "log10_rate_constant_cm3_per_molecule_and_s": {"ωB97M-V": [-14.1, -14.3, -14.4, -14.5], "PW6B95-D3(BJ)": [-10.9, -11.8, -12.3, -12.7], "PBE0-D3(BJ)": [-10.8, -11.7, -12.3, -12.7], "r²SCAN-D4": [-10.6, -11.5, -12.1, -12.5], "range": [3.5, 2.8, 2.3, 2.0]}, "ωB97M-V_log10_chance_per_collision": [-4.6, -4.9, -5.0, -5.1], "ωB97M-V_limited_at_300_°C_by": "a saddle", "ωB97M-V_tunnelling_factor_at_the_highest_saddle": [1.0, 1.0, 1.0, 1.0]}, "doubts": ["A single product has to lose its energy in collisions, so at a reactor's low pressure the rate can be far lower, or the product may fall apart in another way.", "Some of these results are doubtful; see the notes after them."], "notes_on_the_results": {"doubts": ["Its highest saddle lies below the free reactants in electronic energy, where transition-state theory overstates the rate. No barrier was sought on the way into the complex before it."]}, "run_times": ["search over shapes, conformers and spins, with the learned potential OrbMol-v2, 2 runs (3 to 24 atoms): 10 to 188 s each on 4 vCPUs (AMD EPYC).", "ωB97X-D3(BJ) relaxations and vibrations, and single points in four functionals, in PySCF (24 atoms): 2,384 s on 8 vCPUs (AMD EPYC).", "ωB97X-D3(BJ) relaxations and vibrations, and single points in four functionals, in PySCF (3 atoms): 40 s on 4 vCPUs (AMD EPYC).", "search over shapes, conformers and spins, with the learned potential OrbMol-v2 (27 atoms): 228 s on 16 vCPUs (AMD EPYC).", "ωB97X-D3(BJ) relaxations and vibrations, and single points in four functionals, in PySCF (27 atoms): 2,544 s on 16 vCPUs (AMD EPYC).", "search for a reaction's path, with the learned potential OrbMol-v2, 2 runs (27 atoms): 1,480 to 2,284 s each on 16 vCPUs (AMD EPYC).", "ωB97X-D3(BJ) saddle search and vibrations, and single points in four functionals, in PySCF (27 atoms): 3,175 s on 16 vCPUs (AMD EPYC).", "ωB97X-D3(BJ) relaxation of a complex, its vibrations, and single points in four functionals, in PySCF (27 atoms): 3,937 s on 16 vCPUs (AMD EPYC)."]}